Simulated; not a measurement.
{"series": "Local modes of Be on a site of Ga paired with another defect, in β-Ga₂O₃", "what_changes": "the partner, with the pair's charge", "about": "These values are gathered from the members' own records, and the series may have further members that aren't given here. A pair of members is compared in the methods that have both. The methods disagree on it if two put it in opposite orders, each by more than any stated margin, and it's otherwise too close to tell if one is within that margin. Signs are counted likewise. A percentage is null where the mean size is within the margin. Agreement between methods doesn't show that they're right.", "quantities": [{"quantity": "the harmonic wavenumber of the highest local vibrational mode of the defect's light atoms and their neighbours, in cm⁻¹", "methods_and_checks": ["Plane-wave PAW DFT in VASP, by finite displacements, in cells of 64 to 224 sites. Each method relaxes the defect itself, on one fixed lattice. A mode counts as local only outside the host's phonon bands, so a defect with none may still vibrate faster than one whose mode lies in a gap between them. Another method's value is for the mode that is highest in r²SCAN, though it may not be that method's own highest. It's r²SCAN's value times their ratio, which may be from a smaller cell or fewer k-points. A small v is a vacancy. For modes of heavier atoms, r²SCAN passed a check against 45 measured lines in semiconductors, with none in an oxide. It found no mode for one. Its harmonic values of the rest were 2.0% off on average and 9% at worst, and its changes between defects in one host were 8% off, with the right sign in 269 of the 270 that were over 3%. HSE06 was about 2% off, and PBEsol and RPBE 3 to 4% too low."], "members": [{"member": "Be_Ga–v_O(+1)", "note": "In r²SCAN it lies 15% above the host's phonon bands. The light atom with the largest share is Be (68%), which is nearest to O at 1.56 Å and O at 1.56 Å.", "r²SCAN": 933.0, "HSE06": 942.0, "PBEsol": 929.0, "RPBE": 953.0}, {"member": "Be_Ga–v_O(-1)", "note": "In r²SCAN it lies 11% above the host's phonon bands. The light atom with the largest share is Be (67%), which is nearest to O at 1.57 Å and O at 1.57 Å.", "r²SCAN": 900.0, "HSE06": 910.0, "PBEsol": 886.0, "RPBE": 895.0}, {"member": "Be_Ga–Li_i(0)", "note": "In r²SCAN it lies 21% above the host's phonon bands. The light atom with the largest share is Be (71%), which is nearest to O at 1.55 Å and O at 1.55 Å.", "r²SCAN": 978.0, "HSE06": 983.0, "PBEsol": 972.0, "RPBE": 993.0}, {"member": "Be_Ga–F_O(+1)", "note": "In r²SCAN it lies 3% above the host's phonon bands, but so near them that the longest longitudinal optical waves, which the cell lacks, may reach it. The light atom with the largest share is Be (58%), which is nearest to O at 1.58 Å and O at 1.64 Å. A small gap between its levels may soften it.", "r²SCAN": 836.0}, {"member": "Be_Ga–F_O(0)", "note": "In r²SCAN it lies 12% above the host's phonon bands. The light atom with the largest share is Be (69%), which is nearest to O at 1.57 Å and O at 1.57 Å.", "r²SCAN": 907.0, "HSE06": 917.0, "PBEsol": 897.0, "RPBE": 889.0}, {"member": "Al_Ga–Be_Ga(0)", "note": "In r²SCAN no such mode was found."}, {"member": "Be_Ga–S_O(+1)", "note": "In r²SCAN it lies 4% above the host's phonon bands, but so near them that the longest longitudinal optical waves, which the cell lacks, may reach it. The light atom with the largest share is Be (61%), which is nearest to O at 1.60 Å and O at 1.61 Å.", "r²SCAN": 840.0, "HSE06": 848.0, "PBEsol": 841.0, "RPBE": 860.0}, {"member": "Be_Ga–S_O(-1)", "note": "In r²SCAN no such mode was found."}, {"member": "Be_Ga–Cl_O(+2)", "note": "In r²SCAN it lies 10% above the host's phonon bands. The light atom with the largest share is Be (66%), which is nearest to O at 1.57 Å and O at 1.58 Å. Its spin is undecided.", "r²SCAN": 890.0, "HSE06": 896.0, "PBEsol": 886.0, "RPBE": 908.0}, {"member": "Be_Ga–Cl_O(0)", "note": "In r²SCAN it lies 7% above the host's phonon bands. The light atom with the largest share is Be (65%), which is nearest to O at 1.59 Å and O at 1.59 Å.", "r²SCAN": 866.0, "HSE06": 872.0, "PBEsol": 863.0, "RPBE": 884.0}, {"member": "Be_Ga–Ca_Ga(-1)", "note": "In r²SCAN no such mode was found."}, {"member": "Be_Ga–Ca_Ga(0)", "note": "In r²SCAN it lies 14% above the host's phonon bands. The light atom with the largest share is Be (63%), which is nearest to O at 1.56 Å and O at 1.58 Å.", "r²SCAN": 923.0, "HSE06": 923.0, "PBEsol": 918.0, "RPBE": 945.0}, {"member": "Be_Ga–Ti_Ga(0)", "note": "In r²SCAN it lies 1% above the host's phonon bands, but so near them that the longest longitudinal optical waves, which the cell lacks, may reach it. The light atom with the largest share is Be (58%), which is nearest to O at 1.62 Å and O at 1.63 Å.", "r²SCAN": 819.0, "HSE06": 833.0, "PBEsol": 809.0, "RPBE": 816.0}, {"member": "Be_Ga–Fe_Ga(+1)", "note": "In r²SCAN it lies 13% above the host's phonon bands. The light atom with the largest share is Be (69%), which is nearest to O at 1.57 Å and O at 1.57 Å.", "r²SCAN": 913.0, "HSE06": 932.0, "PBEsol": 906.0, "RPBE": 917.0}, {"member": "Be_Ga–Fe_Ga(0)", "note": "In r²SCAN it lies 11% above the host's phonon bands. The light atom with the largest share is Be (69%), which is nearest to O at 1.58 Å and O at 1.58 Å.", "r²SCAN": 898.0, "HSE06": 918.0, "PBEsol": 891.0, "RPBE": 871.0}, {"member": "Be_Ga–Zn_Ga(-1)", "note": "In r²SCAN no such mode was found."}, {"member": "Be_Ga–Ge_Ga(+1)", "note": "In r²SCAN no such mode was found."}, {"member": "Be_Ga–Zr_Ga(0)", "note": "In r²SCAN no such mode was found."}, {"member": "Be_Ga–Sn_Ga(+1)", "note": "In r²SCAN no such mode was found."}, {"member": "Be_Ga–Sn_Ga(0)", "note": "In r²SCAN no such mode was found."}, {"member": "Be_Ga–Hf_Ga(0)", "note": "In r²SCAN no such mode was found."}], "agreement": {"margin": 10.0, "all methods": {"on_each_member's_sign": {"agree": 11, "disagree": 0}, "on_each_pair's_order": {"agree": 40, "disagree": 4, "too_close_to_tell": 11}}, "HSE06 against r²SCAN": {"on_each_member's_sign": {"agree": 11, "disagree": 0}, "on_each_pair's_order": {"agree": 44, "disagree": 0, "too_close_to_tell": 11}, "mean_difference": 9.73, "mean_absolute_difference_as_percent_of_the_mean_size": 1.1, "mean_absolute_difference_in_changes_between_members_as_percent_of_their_mean_size": 13.6}, "PBEsol against r²SCAN": {"on_each_member's_sign": {"agree": 11, "disagree": 0}, "on_each_pair's_order": {"agree": 47, "disagree": 0, "too_close_to_tell": 8}, "mean_difference": -6.27, "mean_absolute_difference_as_percent_of_the_mean_size": 0.7, "mean_absolute_difference_in_changes_between_members_as_percent_of_their_mean_size": 9.3}, "RPBE against r²SCAN": {"on_each_member's_sign": {"agree": 11, "disagree": 0}, "on_each_pair's_order": {"agree": 43, "disagree": 2, "too_close_to_tell": 10}, "mean_difference": 5.82, "mean_absolute_difference_as_percent_of_the_mean_size": 1.7, "mean_absolute_difference_in_changes_between_members_as_percent_of_their_mean_size": 37.9}}}]}